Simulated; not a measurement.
{"property": "migration barrier, by several methods", "host": "SiGe", "host_structure": "ordered zinc-blende", "defect": "interstitial B", "charge": -1, "unpaired_electrons": 0, "definition": "The highest point of the lowest path that was found on which the guest can travel without end in at least one direction, counted from the defect's lowest form (a form is a relaxed local minimum), at a fixed charge and spin. As for diffusion in equilibrium, the path needn't pass through that form, though a guest that starts there has to get out of it first. The guest may take a host atom's site while that atom stays beside it (within 3.3 Å for the lowest form, unless the path has a lower one, and about 4.7 Å on the way, or 0.3 Å more in the larger cell). It leaves out the energy to form the defect, and any trapping at others. That path is r²SCAN's, for travel in all three dimensions. A rough first look in r²SCAN tried the charges +3, +1 and −1, and set aside +3, for which it had no lowest form that held its carriers. This one was taken as the lowest of the rest over part of the gap. It needn't be the stable one at a given Fermi level.", "in_every_method": "The structures are r²SCAN's, in fixed supercells on the host's r²SCAN lattice, and the other methods' values are at those. A method shares the doubts of those that it builds on. There is no zero-point, thermal or spin–orbit term, and the two functionals have no added dispersion term. The values are for supercells with no spin polarisation, and a state with opposite moments on two parts of the defect can be lower. A charged cell has a uniform background, and no correction, which would nearly cancel in a barrier.", "check_against_measurements": "The measured barriers were of guests and vacancies, mostly in silicon, all under 2.1 eV, and none of a halogen. RPA+ and CCSD(T) came no nearer than r²SCAN. The search can miss a lower form or path, which no later method would mend, and a measured barrier can include trapping or be along a harder direction.", "methods": [{"method": "r²SCAN", "program": "dft", "how": "Plane-wave PAW DFT, on the host's r²SCAN lattice, with the supercell fixed and all atoms free. Forms were relaxed from many starts and joined by climbing-image elastic bands, in r²SCAN at 420 eV, in 64 sites with 2×2×2 k-points. The search then went on from its low forms and hops in 216 sites with one mean-value k-point. In all it took 327 relaxations and 271 bands in r²SCAN. r²SCAN's barrier is from single points on the deciding structures, at 520 eV with 2×2×2 k-points. Those runs were made earlier, and aren't among the times below.", "known_error": "It missed 20 measured barriers in covalent semiconductors by 0.11 eV on average (at worst 0.75 too low).", "barrier_eV": 0.59}, {"method": "HSE06", "program": "dft", "how": "r²SCAN's value, plus the change from r²SCAN to HSE06 in self-consistent single points, in 64 sites at 520 eV with 2×2×2 k-points.", "known_error": "It missed 20 measured barriers in covalent semiconductors by 0.14 eV on average (at worst 0.76 too low).", "barrier_eV": 0.81}, {"method": "RPA+ on r²SCAN's orbitals", "program": "dft", "how": "r²SCAN's value, plus the change from r²SCAN to exact exchange with random-phase correlation and a local short-range correction, evaluated once on r²SCAN's orbitals. That is for the whole cell of 64 sites at 500 eV, without the cores' correlation, at the one k-point (½, ½, 0).", "known_error": "It missed 19 measured barriers in covalent semiconductors by 0.11 eV on average (at worst 0.78 too low). Another k-point moved its change by up to 0.24 eV in a test with a small gap, and by 0.03 or less in four others.", "barrier_eV": 0.76, "each_run_with_its_scf": ["20.3 minutes on 32 vCPUs, with 18 GiB", "14.9 minutes on 32 vCPUs, with 18 GiB"]}, {"method": "RPA+ on HSE06's orbitals", "program": "dft", "how": "HSE06's value, plus the change from HSE06 to exact exchange with random-phase correlation and a local short-range correction, evaluated once on HSE06's orbitals. That is for the whole cell of 64 sites at 500 eV, without the cores' correlation, at the one k-point (½, ½, 0).", "known_error": "It missed 20 measured barriers in covalent semiconductors by 0.11 eV on average (at worst 0.77 too low). Other k-points moved its change by up to 0.05 eV in five hops in Si and Ge.", "doubts": ["Some of these results are doubtful; see the notes after them."], "barrier_eV": 0.77, "each_run_with_its_scf": ["20.9 minutes on 32 vCPUs, with 23 GiB", "19.8 minutes on 32 vCPUs, with 23 GiB"], "notes_on_the_results": {"doubts": ["The program warned of gap_may_close, as given below."]}}, {"method": "CCSD(T) embedded in RPA+", "program": "dft", "how": "The value in RPA+ on HSE06's orbitals, plus the change when coupled cluster with singles, doubles and perturbative triples replaces it for a region around the defect, in the same cell and at the same k-point. It keeps about 8 to 11 virtual natural orbitals for each occupied one, with an MP2 correction for more. The rest of the crystal stays in RPA+.", "known_error": "It missed 20 measured barriers in covalent semiconductors by 0.11 eV on average (at worst 0.73 too low). A larger region or more virtual orbitals moved it by up to 0.03 eV in five simple closed-shell hops.", "why_null": "It wasn't run, since a region of whole shells, with all the nearest neighbours of the atoms that change, would have over about 48 occupied orbitals, the limit that was set for these machines' memory.", "barrier_eV": null}], "warnings_in_those_runs": {"gap_may_close": "In an SCF for embedding: The band gap may be spurious or overestimated because this calculation uses exact exchange with too few k-points."}, "structures": {"about": "r²SCAN's places in the smaller cell, in Å, of the atoms near the change, at the minimum and then at the saddle, where like atoms are paired by nearness. The saddle needn't lie beside the minimum, so the arrows needn't show a single hop, and an atom's periodic image may be nearer to the guest than the place that is shown.", "unit_cell_ang": [[5.545, 0.0, 0.0], [0.0, 5.545, 0.0], [0.0, 0.0, 5.545]], "supercell_ang": [[0.0, 0.0, 11.09], [11.09, 0.0, 0.0], [0.0, 11.09, 0.0]], "atoms": ["B 0.00 0.00 0.00 → -1.93 0.29 -0.68", "Si 0.48 -2.11 0.68 → 1.44 -1.45 1.44", "Ge 2.20 -0.44 0.70 → 0.15 0.03 -0.01", "Si -1.15 -1.35 -1.14 → -1.46 -1.57 -1.17", "Si -1.15 1.16 1.29 → -1.47 1.26 1.25", "Si 1.33 1.19 -1.16 → 1.54 1.38 -1.36", "Ge -2.66 -0.08 -2.63 → -2.62 0.05 -2.76", "Si -4.08 1.33 -1.32 → -3.92 1.29 -1.19", "Ge -0.02 -2.86 2.89 → 0.05 -2.83 2.84", "Ge 2.87 -2.91 -0.03 → 2.84 -2.81 0.07", "Ge 2.92 0.07 2.96 → 2.84 -0.05 2.83", "Ge -2.65 2.66 0.08 → -2.76 2.89 0.12", "Si 4.28 1.43 1.52 → 4.24 1.32 1.45", "Si -1.39 -4.25 1.50 → -1.32 -4.28 1.51", "Si 4.22 -1.40 -1.32 → 4.24 -1.43 -1.31", "Si 1.39 -4.24 -1.34 → 1.44 -4.19 -1.31", "Ge 2.81 2.71 0.07 → 2.87 2.73 0.08"]}, "run_times": ["r²SCAN single point, in the DFT code, 2 runs (65 atoms): 17 to 20 s each on 16 vCPUs (AMD EPYC).", "HSE06 single point, in the DFT code, 2 runs (65 atoms): 85 to 188 s each on 16 vCPUs (AMD EPYC).", "RPA+ single point on r²SCAN's orbitals, in the DFT code, 2 runs (65 atoms): 896 to 1,220 s each on 32 vCPUs (AMD EPYC).", "RPA+ single point on HSE06's orbitals, in the DFT code, 2 runs (65 atoms): 1,189 to 1,254 s each on 32 vCPUs (AMD EPYC)."]}